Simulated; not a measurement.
{"title": "S dissolved in RhAl, between its sites and at its vacancies", "series": ["Light impurities in RhAl, at Al vacancies", "Light impurities in RhAl, at Rh vacancies", "Light impurities in RhAl, between the sites", "S in intermetallic compounds, at vacancies", "S in intermetallic compounds, between the sites"], "method": "Plane-wave PAW DFT in VASP 6.6.1, in a neutral periodic cell of the ideal crystal, of fixed size, with no spin–orbit coupling. The supercells have no spin, though PBEsol tested the guest's main structures for a moment. The learned potentials PET-OMat-S 1.0 and PET-MAD-S 1.6 proposed structures and shaped the optimiser's steps, and give none of the values. r²SCAN relaxed them with quicker settings: a coarse 2×2×2 k-mesh, a smearing of 0.2 eV, a cutoff of 400 eV, and softer PAW datasets, some with fewer semicore shells. Those also gave the guest's force constants, by central differences with the host held still. Its final energies are single points at 500 eV, with the recommended or harder datasets, on a 5×5×5 mesh in the coarse mesh's density (Harris's energy), extrapolated from a smearing of 0.1 eV to none. For those each structure was given any symmetry that it had within 0.1 Å, and stretched to those datasets' lattice, which was relaxed at 800 eV. r²SCAN+rVV10, PBEsol and RPBE gave single points at those structures on the coarse mesh, stretched to each one's own lattice (for r²SCAN+rVV10 only to first order, by the pressure), and take r²SCAN's correction for the mesh and its force constants. Each relaxed its own gases and elements.", "search": "Each potential relaxed the guest from starts all over the crystal and within 2.8 Å of each vacancy, and shook the lowest forms. Forms with a neighbour of another element in the vacancy, and the guest at that neighbour's site, were also sought. r²SCAN screened the unlike low ones by single points, and relaxed the likeliest. A lower form can be missed, and the guest meets no other defect or guest. Twenty random cases were searched again, harder and from another seed but with the same potentials. They gave no lower interstitial, and one trap that was 0.04 eV lower. ", "definitions": "A solution energy is that of putting one guest atom in the crystal, in the lowest form found, and is positive where that costs energy. It's static unless it has the zero-point energies, of the guest and the gas alone. At a vacancy the guest may take the empty site or lie beside it, and the removed atom joins its own pure element (face-centred cubic Al; face-centred cubic Rh), so those energies are lower in a crystal that is poor in that element, and the sites are not for one equilibrium. A binding energy is that gained when an interstitial guest meets a vacancy that is already there. A solubility is the guests per host atom in equilibrium with 1 bar of each named gas, for an ideal gas and guests that don't meet. Above about −2 it only says how far the guest's activity must fall for the solution to be dilute, and any compound that the guest forms with the host would cap it. Values at a temperature count the guest's own harmonic vibrations and its equivalent places, but not the host's vibrations, expansion, melting or changes of phase, which can be worth a decade or two. A relaxation volume is the defect's swelling of the crystal at a fixed shape: the rise in the cell's pressure times its volume, over the bulk modulus for an even scaling of the perfect crystal. A free crystal's can differ much where the crystal is anisotropic or its atoms shift under pressure, and a small one even in sign. The strain energy is roughly what the even swelling would release, and hasn't been taken off.", "known_errors": "We found no sound measurement for this sort of guest and host, so these values are unchecked. In tests, a still finer mesh moved solution and binding energies by up to 0.07 eV (6%) in eight cases, harder datasets at 600 eV by up to 0.04 eV (1%) in six, and a self-consistent density moved five solution energies by up to 0.03 eV (1%). Seventeen metals' vacancies were within 3% of a second program's. The fine mesh's own correction can be 0.6 eV (20 to 60%), so the other methods, which borrow it, aren't wholly independent. The cell's size wasn't tested. Relaxation volumes come from the coarse mesh, and were up to 12% off for five interstitials, and probably about 20% for copper's vacancy, though one doubtful test gave 50%.", "doubts": ["Some of these results are doubtful; see the notes after them."], "host": {"name": "RhAl", "structure": "CsCl type", "space_group": "Pm-3m (221)", "r²SCAN lattice constants, Å": [2.979, 2.979, 2.979], "r²SCAN bulk modulus, under a uniform stretch with no relaxation, GPa": 214, "supercell": "108 sites, about 13 Å or more from their images", "formation energy, eV per atom": {"r²SCAN": -1.17, "r²SCAN+rVV10": -1.16, "PBEsol": -1.09, "RPBE": -1.07}, "r²SCAN mean Bader charges, e": {"Rh": -2.08, "Al": 2.08}}, "forms": {"as an interstitial": {"solution energy, eV": {"from S₂ gas": {"static": {"r²SCAN": 5.13, "r²SCAN+rVV10": 5.06, "PBEsol": 4.49, "RPBE": 4.69}, "with zero-point energies": {"r²SCAN": 5.18, "r²SCAN+rVV10": 5.11, "PBEsol": 4.54, "RPBE": 4.75}}, "from H₂S, leaving H₂": {"static": {"r²SCAN": 5.95, "r²SCAN+rVV10": 5.87, "PBEsol": 5.45, "RPBE": 5.46}, "with zero-point energies": {"r²SCAN": 5.89, "r²SCAN+rVV10": 5.81, "PBEsol": 5.4, "RPBE": 5.41}}}, "agreement": "r²SCAN, r²SCAN+rVV10, PBEsol and RPBE put the static solution energy from S₂ gas from 4.49 to 5.13 eV, a spread of 12% of r²SCAN's value.", "log₁₀ of the solubility in this form": {"under S₂": {"100 °C": {"r²SCAN": -74.2, "r²SCAN+rVV10": -73.3, "PBEsol": -65.6, "RPBE": -68.4}, "400 °C": {"r²SCAN": -43.1, "r²SCAN+rVV10": -42.6, "PBEsol": -38.4, "RPBE": -39.9}, "800 °C": {"r²SCAN": -28.7, "r²SCAN+rVV10": -28.3, "PBEsol": -25.7, "RPBE": -26.6}}, "under H₂S and H₂": {"100 °C": {"r²SCAN": -82.2, "r²SCAN+rVV10": -81.2, "PBEsol": -75.5, "RPBE": -75.7}, "400 °C": {"r²SCAN": -46.5, "r²SCAN+rVV10": -46.0, "PBEsol": -42.8, "RPBE": -42.9}, "800 °C": {"r²SCAN": -29.8, "r²SCAN+rVV10": -29.5, "PBEsol": -27.5, "RPBE": -27.6}}}, "r²SCAN's lowest form": {"form": "The guest lies 1.57 Å from the nearest site, which is one of Al.", "guest's nearest atoms' distances, Å": {"Al": [2.09, 2.09], "Rh": [2.18, 2.18, 2.52, 2.52]}, "guest's Bader charge, e": -1.28, "guest's Bader volume, Å³": 15.0, "quanta of the guest's vibrations, meV": [39, 52, 62], "relaxation volume, Å³": 25.4, "strain energy of the fixed cell, eV": 0.3, "atoms around the guest (x y z from it, Å)": "Al -0.63 0.00 2.00; Al -0.63 0.00 -2.00; Rh 1.11 -1.88 0.00; Rh 1.11 1.88 0.00; Rh -2.02 1.51 0.00; Rh -2.02 -1.51 0.00; Al 2.45 0.00 -1.46; Al 2.45 0.00 1.46; Al -0.51 -3.03 -1.53; Al -0.51 -3.03 1.53; Al -0.51 3.03 -1.53; Al -0.51 3.03 1.53"}}, "at the Al vacancy": {"lone vacancy's formation energy, eV": {"r²SCAN": 2.05, "r²SCAN+rVV10": 2.14, "PBEsol": 2.15, "RPBE": 1.8}, "solution energy, with the making of the vacancy, eV": {"from S₂ gas": {"static": {"r²SCAN": 3.72, "r²SCAN+rVV10": 3.54, "PBEsol": 2.87, "RPBE": 3.36}, "with zero-point energies": {"r²SCAN": 3.73, "r²SCAN+rVV10": 3.56, "PBEsol": 2.89, "RPBE": 3.38}}, "from H₂S, leaving H₂": {"static": {"r²SCAN": 4.53, "r²SCAN+rVV10": 4.36, "PBEsol": 3.84, "RPBE": 4.13}, "with zero-point energies": {"r²SCAN": 4.44, "r²SCAN+rVV10": 4.26, "PBEsol": 3.74, "RPBE": 4.04}}}, "binding energy, eV": {"static": {"r²SCAN": 3.46, "r²SCAN+rVV10": 3.65, "PBEsol": 3.76, "RPBE": 3.13}, "with zero-point energies": {"r²SCAN": 3.5, "r²SCAN+rVV10": 3.69, "PBEsol": 3.8, "RPBE": 3.17}}, "agreement": "r²SCAN, r²SCAN+rVV10, PBEsol and RPBE put the static binding energy from 3.13 to 3.76 eV, a spread of 18% of r²SCAN's value.", "log₁₀ of the vacancies per host atom that would trap half of the guests": {"100 °C": {"r²SCAN": -47.7, "r²SCAN+rVV10": -50.3, "PBEsol": -51.8, "RPBE": -43.2}, "400 °C": {"r²SCAN": -26.8, "r²SCAN+rVV10": -28.2, "PBEsol": -29.1, "RPBE": -24.3}, "800 °C": {"r²SCAN": -17.1, "r²SCAN+rVV10": -18.0, "PBEsol": -18.5, "RPBE": -15.6}}, "in r²SCAN": {"form": "The guest is on a site of Al, 0.38 Å from its centre.", "guest's nearest atoms' distances, Å": {"Rh": [2.39, 2.39, 2.39, 2.39, 2.87, 2.87, 2.87, 2.87], "Al": [2.65, 3.03, 3.03, 3.03, 3.03]}, "guest's Bader charge, e": -0.53, "guest's Bader volume, Å³": 14.1, "quanta of the guest's vibrations, meV": [22, 28, 28], "relaxation volume, Å³": 4.8, "strain energy of the fixed cell, eV": 0.01, "atoms around the guest (x y z from it, Å)": "Rh 1.50 -1.09 -1.50; Rh -1.50 -1.09 -1.50; Rh 1.50 -1.09 1.50; Rh -1.50 -1.09 1.50; Al 0.00 -2.65 0.00; Rh -1.52 1.90 -1.52; Rh 1.52 1.90 1.52; Rh -1.52 1.90 1.52; Rh 1.52 1.90 -1.52; Al 0.00 0.41 3.00; Al -3.00 0.41 0.00; Al 0.00 0.41 -3.00; Al 3.00 0.41 0.00; Al 0.00 3.33 0.00"}}, "at the Rh vacancy": {"lone vacancy's formation energy, eV": {"r²SCAN": 1.96, "r²SCAN+rVV10": 2.02, "PBEsol": 1.9, "RPBE": 1.78}, "solution energy, with the making of the vacancy, eV": {"from S₂ gas": {"static": {"r²SCAN": 3.47, "r²SCAN+rVV10": 3.3, "PBEsol": 2.7, "RPBE": 3.19}, "with zero-point energies": {"r²SCAN": 3.48, "r²SCAN+rVV10": 3.31, "PBEsol": 2.71, "RPBE": 3.2}}, "from H₂S, leaving H₂": {"static": {"r²SCAN": 4.28, "r²SCAN+rVV10": 4.11, "PBEsol": 3.66, "RPBE": 3.96}, "with zero-point energies": {"r²SCAN": 4.18, "r²SCAN+rVV10": 4.01, "PBEsol": 3.56, "RPBE": 3.86}}}, "binding energy, eV": {"static": {"r²SCAN": 3.63, "r²SCAN+rVV10": 3.78, "PBEsol": 3.69, "RPBE": 3.28}, "with zero-point energies": {"r²SCAN": 3.67, "r²SCAN+rVV10": 3.83, "PBEsol": 3.73, "RPBE": 3.33}}, "agreement": "r²SCAN, r²SCAN+rVV10, PBEsol and RPBE put the static binding energy from 3.28 to 3.78 eV, a spread of 14% of r²SCAN's value.", "log₁₀ of the vacancies per host atom that would trap half of the guests": {"100 °C": {"r²SCAN": -50.2, "r²SCAN+rVV10": -52.3, "PBEsol": -51.0, "RPBE": -45.6}, "400 °C": {"r²SCAN": -28.3, "r²SCAN+rVV10": -29.5, "PBEsol": -28.7, "RPBE": -25.7}, "800 °C": {"r²SCAN": -18.1, "r²SCAN+rVV10": -18.9, "PBEsol": -18.4, "RPBE": -16.5}}, "in r²SCAN": {"form": "The guest is on a site of Rh, 0.49 Å from its centre.", "guest's nearest atoms' distances, Å": {"Al": [2.4, 2.4, 2.4, 2.4, 2.85, 2.85, 2.85, 2.85], "Rh": [2.53, 3.11, 3.11, 3.11, 3.11]}, "guest's Bader charge, e": -1.59, "guest's Bader volume, Å³": 18.9, "quanta of the guest's vibrations, meV": [21, 21, 22], "relaxation volume, Å³": 6.0, "strain energy of the fixed cell, eV": 0.02, "atoms around the guest (x y z from it, Å)": "Al -1.54 1.01 1.54; Al 1.54 1.01 -1.54; Al 1.54 1.01 1.54; Al -1.54 1.01 -1.54; Rh 0.00 2.53 0.00; Al 1.47 -1.95 1.47; Al -1.47 -1.95 -1.47; Al -1.47 -1.95 1.47; Al 1.47 -1.95 -1.47; Rh 0.00 -0.50 3.07; Rh -3.07 -0.50 0.00; Rh 0.00 -0.50 -3.07; Rh 3.07 -0.50 0.00; Rh 0.00 -3.49 0.00"}}}, "notes_on_the_results": {"doubts": ["The fixed cell holds 0.30 eV of strain with the lowest interstitial, and in a larger one its energy would probably be lower by half of that or more."]}, "run_times": ["a perfect crystal, relaxed in r²SCAN in VASP, 4 runs (1 to 2 atoms): 44 to 87 s each on 32 vCPUs (AMD EPYC, Intel Xeon).", "a perfect crystal, relaxed in PBEsol in VASP, 3 runs (1 to 2 atoms): 27 to 45 s each on 32 vCPUs (AMD EPYC).", "a perfect crystal, relaxed in RPBE in VASP, 3 runs (1 to 2 atoms): 27 to 59 s each on 32 vCPUs (AMD EPYC).", "a perfect crystal, relaxed in r²SCAN+rVV10 in VASP, 3 runs (1 to 2 atoms): 52 to 92 s each on 32 vCPUs (AMD EPYC).", "a reference gas, relaxed in r²SCAN in VASP, with its vibrations, 3 runs (2 to 3 atoms): 197 to 384 s each on 16 vCPUs (AMD EPYC).", "a reference gas, relaxed in PBEsol in VASP, with its vibrations, 3 runs (2 to 3 atoms): 159 to 232 s each on 16 vCPUs (AMD EPYC).", "a reference gas, relaxed in RPBE in VASP, with its vibrations, 3 runs (2 to 3 atoms): 90 to 222 s each on 16 vCPUs (AMD EPYC, Intel Xeon).", "a reference gas, relaxed in r²SCAN+rVV10 in VASP, with its vibrations, 3 runs (2 to 3 atoms): 550 to 1,131 s each on 16 vCPUs (AMD EPYC, Intel Xeon).", "single points in r²SCAN and r²SCAN+rVV10 in VASP, with Bader charges by critic2, and r²SCAN's levels on the fine mesh, 7 runs (107 to 109 atoms): 2,044 to 4,440 s each on 32 vCPUs (AMD EPYC, Intel Xeon).", "a PBEsol single point in VASP, on the coarse mesh, 7 runs (107 to 109 atoms): 624 to 984 s each on 16 vCPUs (AMD EPYC, Intel Xeon).", "a RPBE single point in VASP, on the coarse mesh, 7 runs (107 to 109 atoms): 610 to 1,139 s each on 16 vCPUs (AMD EPYC, Intel Xeon).", "a search for forms and paths with the learned potential PET-OMat-S 1.0, which only proposes structures (109 atoms): 550 s on 8 vCPUs (AMD EPYC).", "a search for forms and paths with the learned potential PET-MAD-S 1.6, which only proposes structures (109 atoms): 379 s on 8 vCPUs (AMD EPYC).", "the choice of the next runs, with any further paths from the learned potential PET-OMat-S 1.0, 3 runs: 2 to 3 s each on 4 vCPUs (AMD EPYC).", "a r²SCAN single point in VASP, to screen a proposed structure, 9 runs (107 to 109 atoms): 387 to 679 s each on 16 vCPUs (AMD EPYC).", "a r²SCAN relaxation in VASP, with the guest's force constants, 5 runs (108 to 109 atoms): 1,855 to 2,709 s each on 32 vCPUs (AMD EPYC, Intel Xeon).", "a r²SCAN search for a saddle in VASP, with the guest's force constants and a descent to its ends (109 atoms): 1,951 s on 32 vCPUs (AMD EPYC).", "PBEsol single points in VASP, with and without spin, 4 runs (108 to 109 atoms): 1,106 to 1,383 s each on 16 vCPUs (AMD EPYC, Intel Xeon).", "a search for single sites' forms with the learned potential PET-MAD-S 1.6, which only proposes structures, 2 runs (107 atoms): 207 to 597 s each on 4 vCPUs (AMD EPYC).", "a search for single sites' forms with the learned potential PET-OMat-S 1.0, which only proposes structures, 2 runs (107 atoms): 274 to 475 s each on 4 vCPUs (AMD EPYC).", "a r²SCAN relaxation in VASP, 2 runs (107 atoms): 581 to 623 s each on 32 vCPUs (AMD EPYC, Intel Xeon).", "a search for the guest's forms at a vacancy with the learned potential PET-OMat-S 1.0, which only proposes structures, 4 runs (108 atoms): 86 to 129 s each on 8 vCPUs (AMD EPYC, Intel Xeon).", "a search for the guest's forms at a vacancy with the learned potential PET-MAD-S 1.6, which only proposes structures, 2 runs (108 atoms): 167 to 173 s each on 8 vCPUs (AMD EPYC)."]}